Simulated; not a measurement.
{"formula": "Sc3CSe2", "space_group": "C2/m", "property": "Bader charges", "method": {"name": "r²SCAN, with Bader's analysis of the density", "program": "our DFT code", "known_error": "In our tests on over 100 crystals, our DFT code's and VASP's mean charges of an element differed by 0.01 e in the median, and by about 0.3 e at most, in perchlorates, where our DFT code's match a calculation with all the electrons."}, "notes": ["Sites are numbered by element in the order of the structure's list, and are given only where an element's atoms differ by 0.05 e or more.", "A Bader charge is not an oxidation state: in a salt it's usually smaller, and in an alloy it also counts how the atoms share the space.", "Our own script averages the atoms' charges, and gives any maximum of the density on a bond between two like atoms of a non-metal or metalloid to those atoms.", "Electrons between the atoms, as in an electride, count as an atom's unless the density has a maximum there."], "structure": {"cell": {"a": 6.3, "b": 10.901, "c": 6.53, "beta": 108.9}, "sites": [["Sc", "4i", 0.2999, 0, 0.7948], ["Sc", "8j", 0.2454, 0.3154, 0.7913], ["C", "4g", 0, 0.3326, 0], ["Se", "2a", 0, 0, 0], ["Se", "2d", 0, 0.5, 0.5], ["Se", "4h", 0, 0.1587, 0.5]], "relaxed_in": "r²SCAN", "starting_structure": "a guess, made by putting other elements into another crystal's structure, and relaxing or resizing it with learned potentials"}, "values": {"mean_charges_e": {"Sc": 1.69, "C": -2.27, "Se": -1.4}, "charges_of_unlike_sites_e": {"Se1": -1.46, "Se2": -1.38, "Se3": -1.38}, "mean_basin_volumes_Å3": {"Sc": 10.6, "C": 19.7, "Se": 27.4}}, "ground_state": {"method": "r²SCAN", "program": "our DFT code", "energy_above_hull_meV_per_atom": 0, "magnetic_order": "none"}, "run_times": {"this_property": ["Our DFT code, r²SCAN single point with Bader charges (12 atoms, 448 k-points): 13 s on 16 vCPUs (AMD EPYC)."]}}